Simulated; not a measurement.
{"series": "Adsorption of MoCl5 on β-Ga₂O₃(010)", "what_changes": "how the surface is ended", "about": "These values are gathered from the members' own records, and the series may have further members that aren't given here. A pair of members is compared in the methods that have both. The methods disagree on it if two put it in opposite orders, each by more than any stated margin, and it's otherwise too close to tell if one is within that margin. Signs are counted likewise. A percentage is null where the mean size is within the margin. Agreement between methods doesn't show that they're right.", "quantities": [{"quantity": "adsorption energy, in eV", "methods_and_checks": ["Plane-wave PAW DFT, with one adsorbate in a periodic slab's cell. A learned potential proposed the poses, r²SCAN+rVV10 relaxed the best, and the other functionals took its lowest structure, which they relaxed again on metals and left as it was elsewhere, so another form may be lower in them. Each value is for the lowest structure found in which the adsorbate stays whole, counted from the clean slab and the free adsorbate, and is negative for binding. A member that reacted in every start, or in effect in its lowest structure, is missing. Reactions weren't searched for and no barrier was calculated, so a member with no remark on a lower product may be only metastable too. Members can also differ in their cell, as each one's coverage shows, and unlike surfaces in their slab's thickness and in how fully they're ended."], "members": [{"member": "bare β-Ga₂O₃(010)", "note": "0.7 per nm²; Mo bonded to the surface's O at 1.80 Å, with 1 Mo–Cl bond much stretched, with 1 Ga–O bond of the slab opened; counted from a metastable form of the clean slab; the search also met a lower product of a reaction, at -5.27 eV in r²SCAN+rVV10; its class is unchecked against measurements; its own record has a doubt", "r²SCAN+rVV10": -3.86, "rev-vdW-DF2": -3.27, "RPBE-D3": -3.29, "HSE06-D3": -4.02}, {"member": "fluorinated β-Ga₂O₃(010), with 2.9 terminal F and 8.7 bridging F per nm²", "note": "0.7 per nm²; Mo bonded to the surface's O at 1.77 Å, with 1 Mo–Cl bond much stretched, with 2 Ga–O bonds of the slab opened; counted from a metastable form of the clean slab; its class is unchecked against measurements; its own record has a doubt", "r²SCAN+rVV10": -2.21, "rev-vdW-DF2": -1.72, "RPBE-D3": -1.55, "HSE06-D3": -2.18, "ωB97M-V": -2.31}, {"member": "hydroxylated β-Ga₂O₃(010), with 5.8 terminal OH and 5.8 bridging OH per nm²", "note": "0.7 per nm²; Mo bonded to the surface's O at 1.74 Å, hydrogen-bonded, with 1 Mo–Cl bond much stretched, with 2 Ga–O and 1 O–H bonds of the slab opened; counted from a metastable form of the clean slab; the search also met a lower product of a reaction, at -2.67 eV in r²SCAN+rVV10; its class is unchecked against measurements; its own record has a doubt", "r²SCAN+rVV10": -2.56, "rev-vdW-DF2": -2.08, "RPBE-D3": -2.04, "HSE06-D3": -2.67, "ωB97M-V": -2.68}], "agreement": {"margin": 0.05, "all methods": {"on_each_member's_sign": {"agree": 3, "disagree": 0}, "on_each_pair's_order": {"agree": 3, "disagree": 0}}, "rev-vdW-DF2 against r²SCAN+rVV10": {"on_each_member's_sign": {"agree": 3, "disagree": 0}, "on_each_pair's_order": {"agree": 3, "disagree": 0}, "mean_difference": 0.52, "mean_absolute_difference_as_percent_of_the_mean_size": 18.1, "mean_absolute_difference_in_changes_between_members_as_percent_of_their_mean_size": 6.7}, "RPBE-D3 against r²SCAN+rVV10": {"on_each_member's_sign": {"agree": 3, "disagree": 0}, "on_each_pair's_order": {"agree": 3, "disagree": 0}, "mean_difference": 0.583, "mean_absolute_difference_as_percent_of_the_mean_size": 20.3, "mean_absolute_difference_in_changes_between_members_as_percent_of_their_mean_size": 8.5}, "HSE06-D3 against r²SCAN+rVV10": {"on_each_member's_sign": {"agree": 3, "disagree": 0}, "on_each_pair's_order": {"agree": 3, "disagree": 0}, "mean_difference": -0.08, "mean_absolute_difference_as_percent_of_the_mean_size": 3.5, "mean_absolute_difference_in_changes_between_members_as_percent_of_their_mean_size": 11.5}, "ωB97M-V against r²SCAN+rVV10": {"on_each_member's_sign": {"agree": 2, "disagree": 0}, "on_each_pair's_order": {"agree": 1, "disagree": 0}, "mean_difference": -0.11, "mean_absolute_difference_as_percent_of_the_mean_size": 4.6, "mean_absolute_difference_in_changes_between_members_as_percent_of_their_mean_size": 5.7}}}]}